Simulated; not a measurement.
{"series": "Core-level shifts of the host's atoms around a guest on a site of S next to an interstitial H in bulk 2H-MoS₂", "what_changes": "the guest and the charge, and with them at times the shape or the kind of site", "about": "These values are gathered from the members' own records, and the series may have further members that aren't given here. A pair of members is compared in the methods that have both. The methods disagree on it if two put it in opposite orders, each by more than any stated margin, and it's otherwise too close to tell if one is within that margin. Signs are counted likewise. A percentage is null where the mean size is within the margin. Agreement between methods doesn't show that they're right.", "quantities": [{"quantity": "the Mo 3d shift of the defect's own Mo, or else of the one whose bonds it changes most, or if our count of bonds finds none, of the one within 5.5 Å that has the largest initial-state shift, against its own site in the perfect crystal (or, if it's on none, the mean of the sites), in eV", "methods_and_checks": ["Each is a ΔSCF shift in VASP, with a whole core hole, on r²SCAN's structure in a cell of 120 sites, and is positive for a higher binding energy. A small v is a vacancy. This method missed its lab check: r²SCAN's shifts of hosts' atoms were a mean 56% off those measured for the same bonds at surfaces, at interfaces and in films, mostly too large at charged defects and too small at neutral ones, and its shifts of guests were 89% off. That of Si–H in silicon had the wrong sign, and no metal's line was checked. In our test on one pair of gas molecules, the frozen core of this PAW file for Mo made the Mo 3d shift 7% larger than all-electron ΔSCF's in PySCF."], "members": [{"member": "C_S–H_i(-1)", "note": "The Mo is on or near a site of its own, 2.1 Å from the nearest part of the defect, and has 1 C at 2.11 Å and 5 S at 2.40 to 2.41 Å.", "r²SCAN": -0.65, "HSE06": -0.67, "PBEsol": -0.62}, {"member": "Cl_S–H_i(0)", "note": "The Mo is on or near a site of its own, 1.6 Å from the nearest part of the defect, and has 1 H at 1.62 Å and 5 S at 2.38 to 2.39 Å.", "r²SCAN": -0.63, "HSE06": -0.64, "PBEsol": -0.63}, {"member": "F_S–H_i(0)", "note": "The Mo is on or near a site of its own, 1.6 Å from the nearest part of the defect, and has 1 H at 1.64 Å and 5 S at 2.38 to 2.39 Å. Another Mo's initial-state shift in r²SCAN is the other way, +0.31 eV against this one's -0.59.", "r²SCAN": -0.51, "HSE06": -0.52, "PBEsol": -0.52}, {"member": "N_S–H_i(0)", "note": "The Mo is on or near a site of its own, 2.1 Å from the nearest part of the defect, and has 1 N at 2.09 Å and 5 S at 2.40 to 2.41 Å.", "r²SCAN": 0.07, "HSE06": 0.08, "PBEsol": 0.07}, {"member": "O_S–H_i(+1)", "note": "The Mo is on or near a site of its own, 2.2 Å from the nearest part of the defect, and has 1 O at 2.17 Å and 5 S at 2.39 to 2.40 Å.", "r²SCAN": 0.64, "HSE06": 0.66, "PBEsol": 0.62}, {"member": "P_S–H_i(0)", "note": "The Mo is on or near a site of its own, 2.4 Å from the nearest part of the defect, and has 1 P at 2.37 Å and 5 S at 2.40 to 2.42 Å.", "r²SCAN": -0.21, "HSE06": -0.23, "PBEsol": -0.2}, {"member": "Se_S–H_i(+1)", "note": "The Mo is on or near a site of its own, 2.5 Å from the nearest part of the defect, and has 5 S at 2.37 to 2.40 Å and 1 Se at 2.53 Å.", "r²SCAN": 0.37, "HSE06": 0.37, "PBEsol": 0.37}, {"member": "Se_S–H_i(-1)", "note": "The Mo is on or near a site of its own, 2.5 Å from the nearest part of the defect, and has 5 S at 2.40 Å and 1 Se at 2.53 Å.", "r²SCAN": -0.27, "HSE06": -0.22, "PBEsol": -0.28}], "agreement": {"margin": 0.1, "all methods": {"on_each_member's_sign": {"agree": 7, "disagree": 0, "too_close_to_tell": 1}, "on_each_pair's_order": {"agree": 25, "disagree": 0, "too_close_to_tell": 3}}, "HSE06 against r²SCAN": {"on_each_member's_sign": {"agree": 7, "disagree": 0, "too_close_to_tell": 1}, "on_each_pair's_order": {"agree": 26, "disagree": 0, "too_close_to_tell": 2}, "mean_difference": 0.0025, "mean_absolute_difference_as_percent_of_the_mean_size": 4.2, "mean_absolute_difference_in_changes_between_members_as_percent_of_their_mean_size": 4.8}, "PBEsol against r²SCAN": {"on_each_member's_sign": {"agree": 7, "disagree": 0, "too_close_to_tell": 1}, "on_each_pair's_order": {"agree": 25, "disagree": 0, "too_close_to_tell": 3}, "mean_difference": 0.0, "mean_absolute_difference_as_percent_of_the_mean_size": 2.4, "mean_absolute_difference_in_changes_between_members_as_percent_of_their_mean_size": 3.0}}}, {"quantity": "the S 2p shift of any S that is bonded to H, or else of the defect's own S, or else of the one whose bonds it changes most, or if our count of bonds finds none, of the one within 5.5 Å that has the largest initial-state shift, against its own site in the perfect crystal (or, if it's on none, the mean of the sites), in eV", "methods_and_checks": ["Each is a ΔSCF shift in VASP, with a whole core hole, on r²SCAN's structure in a cell of 120 sites, and is positive for a higher binding energy. A small v is a vacancy. This method missed its lab check: r²SCAN's shifts of hosts' atoms were a mean 56% off those measured for the same bonds at surfaces, at interfaces and in films, mostly too large at charged defects and too small at neutral ones, and its shifts of guests were 89% off. That of Si–H in silicon had the wrong sign, and no metal's line was checked. In our tests on a few gas molecules, the frozen core of this PAW file for S made S 2p shifts about 6% larger than all-electron ΔSCF's in PySCF."], "members": [{"member": "C_S–H_i(-1)", "note": "The S is on or near a site of its own, 2.8 Å from the nearest part of the defect, and has 3 Mo at 2.40 Å and 1 C at 2.75 Å. It was chosen for its initial-state shift.", "r²SCAN": -0.53, "HSE06": -0.54, "PBEsol": -0.5}, {"member": "Cl_S–H_i(0)", "note": "The S is on or near a site of its own, 3.7 Å from the nearest part of the defect, and has 3 Mo at 2.38 to 2.42 Å. It was chosen for its initial-state shift.", "r²SCAN": -0.18, "HSE06": -0.18, "PBEsol": -0.16}, {"member": "F_S–H_i(0)", "note": "The S is on or near a site of its own, 3.7 Å from the nearest part of the defect, and has 3 Mo at 2.39 to 2.41 Å. It was chosen for its initial-state shift.", "r²SCAN": -0.14, "HSE06": -0.14, "PBEsol": -0.13}, {"member": "N_S–H_i(0)", "note": "The S is on or near a site of its own, 3.2 Å from the nearest part of the defect, and has 3 Mo at 2.40 to 2.42 Å. It was chosen for its initial-state shift.", "r²SCAN": -0.05, "HSE06": -0.06, "PBEsol": -0.05}, {"member": "O_S–H_i(+1)", "note": "The S is on or near a site of its own, 4.2 Å from the nearest part of the defect, and has 3 Mo at 2.39 to 2.41 Å. It was chosen for its initial-state shift.", "r²SCAN": 0.43, "HSE06": 0.44, "PBEsol": 0.41}, {"member": "P_S–H_i(0)", "note": "The S is on or near a site of its own, 4.4 Å from the nearest part of the defect, and has 3 Mo at 2.40 Å. It was chosen for its initial-state shift.", "r²SCAN": -0.08, "HSE06": -0.08, "PBEsol": -0.07}, {"member": "Se_S–H_i(+1)", "note": "The S is on or near a site of its own, 1.4 Å from the nearest part of the defect, and has 1 H at 1.37 Å and 3 Mo at 2.37 Å.", "r²SCAN": 2.15, "HSE06": 2.19, "PBEsol": 1.98}, {"member": "Se_S–H_i(-1)", "note": "The S is on or near a site of its own, 1.4 Å from the nearest part of the defect, and has 1 H at 1.44 Å and 3 Mo at 2.43 to 2.73 Å.", "r²SCAN": 0.06, "HSE06": 0.05, "PBEsol": 0.01}], "agreement": {"margin": 0.1, "all methods": {"on_each_member's_sign": {"agree": 5, "disagree": 0, "too_close_to_tell": 3}, "on_each_pair's_order": {"agree": 21, "disagree": 0, "too_close_to_tell": 7}}, "HSE06 against r²SCAN": {"on_each_member's_sign": {"agree": 5, "disagree": 0, "too_close_to_tell": 3}, "on_each_pair's_order": {"agree": 23, "disagree": 0, "too_close_to_tell": 5}, "mean_difference": 0.0025, "mean_absolute_difference_as_percent_of_the_mean_size": 2.2, "mean_absolute_difference_in_changes_between_members_as_percent_of_their_mean_size": 2.1}, "PBEsol against r²SCAN": {"on_each_member's_sign": {"agree": 5, "disagree": 0, "too_close_to_tell": 3}, "on_each_pair's_order": {"agree": 21, "disagree": 0, "too_close_to_tell": 7}, "mean_difference": -0.0212, "mean_absolute_difference_as_percent_of_the_mean_size": 8.6, "mean_absolute_difference_in_changes_between_members_as_percent_of_their_mean_size": 8.2}}}]}